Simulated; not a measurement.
{"series": "Clusters of 4 atoms on bare TaC(100)", "what_changes": "the metal", "about": "These values are gathered from the members' own records, and the series may have further members that aren't given here. A pair of members is compared in the methods that have both. The methods disagree on it if two put it in opposite orders, each by more than any stated margin, and it's otherwise too close to tell if one is within that margin. Signs are counted likewise. A percentage is null where the mean size is within the margin. Agreement between methods doesn't show that they're right.", "quantities": [{"quantity": "heaped less flat, for the whole cluster (positive if flat is lower), in eV", "methods_and_checks": ["Slab DFT in our DFT code, on the lowest flat and heaped clusters that a search with learned potentials and DFT found. Each semilocal method relaxed those, and any hybrid's or VASP's values are single points. A positive binding is a gain. One that breaks or much stretches a bond of the slab counts as reacted, and is used only where no other was found, or where most clusters react. A cluster is heaped if an atom sits on top of others, or stands over 1.2 Å above one and clearly further from the slab, so an upright one counts. Any other is called flat, and can be tilted, puckered or even three-dimensional. Either may be a saddle. This method missed our own marks against measurements. In r²SCAN+rVV10, dimers' binding on metals had a median error of 47% (0.09 eV; always guessing the measured median gives 34%), too strong in 6 of 14, with the right sign in 10 of 11 changes over 0.1 eV. Lone atoms' binding, nearly all on metals, had a median error of 26% (0.53 eV; always guessing the measured median gives 15%), too strong in 21 of 26, with the right sign in 48 of 62 changes over 0.1 eV. Whether the flat cluster of six is the lower gave the observed wetting in 50 of 59 pairs, and wrongly said 'wets' in 9 and 'does not wet' in 0, while guessing that metals alone are wetted gets 50. No nitride, silica or passivated face was among these. The search can miss a form's lowest cluster, and the slab, its mesh or a sheet's cell can be too small. A search of twice the effort from another seed, on 25 random pairs whose surface mostly stays intact, ended over 0.1 eV lower for 8 of 129 structures and as much higher for 1 (by at most 1.2 eV, or 11% of that one's binding against free atoms). It found 6 forms that the first hadn't, and missed 3. With a denser mesh (and a metal one layer thicker) or a wider sheet, the binding per atom of 12 clusters of four against free atoms moved by at most 0.09 eV (2%). Heaped less flat moved by at most 0.11 eV (10% of its mean size), but for one case whose new search missed the lowest heap, by 2.0 eV."], "members": [{"member": "Ag", "r²SCAN+rVV10": 0.53, "RPBE": 0.37, "PBEsol": 0.42}, {"member": "Al", "r²SCAN+rVV10": 1.14, "RPBE": 0.87, "PBEsol": 1.19}, {"member": "Au", "note": "Its own record lists doubts.", "r²SCAN+rVV10": 0.55, "RPBE": 0.68, "PBEsol": 0.2}, {"member": "Bi", "r²SCAN+rVV10": 1.0, "RPBE": 0.51, "PBEsol": 0.91}, {"member": "Cu", "r²SCAN+rVV10": 0.68, "RPBE": 0.34, "PBEsol": 0.69}, {"member": "In", "r²SCAN+rVV10": 1.23, "PBEsol": 1.16}, {"member": "Ir", "r²SCAN+rVV10": 0.44, "RPBE": 0.16, "PBEsol": 0.46}, {"member": "Mn", "r²SCAN+rVV10": 1.81, "RPBE": 1.16, "PBEsol": 1.9}, {"member": "Mo", "r²SCAN+rVV10": 2.97, "RPBE": 2.56, "PBEsol": 3.12}, {"member": "Nb", "note": "Its own record lists doubts.", "r²SCAN+rVV10": 3.24, "RPBE": 2.91, "PBEsol": 3.45}, {"member": "Pd", "note": "Its own record lists doubts.", "r²SCAN+rVV10": 0.62, "RPBE": 0.34, "PBEsol": 0.7}, {"member": "Pt", "note": "Its own record lists doubts.", "r²SCAN+rVV10": 0.03, "RPBE": -0.18, "PBEsol": 0.13}, {"member": "Re", "r²SCAN+rVV10": 3.38, "RPBE": 2.96, "PBEsol": 3.46}, {"member": "Rh", "r²SCAN+rVV10": 0.94, "RPBE": 0.68, "PBEsol": 0.88}, {"member": "Ru", "r²SCAN+rVV10": 0.78, "RPBE": 0.69, "PBEsol": 1.18}, {"member": "Sb", "r²SCAN+rVV10": 0.88, "RPBE": 0.72, "PBEsol": 0.75}, {"member": "Sn", "note": "Its own record lists doubts.", "r²SCAN+rVV10": 0.57, "RPBE": 0.49, "PBEsol": 0.68}, {"member": "Ta", "note": "Its own record lists doubts.", "r²SCAN+rVV10": 3.16, "RPBE": 2.77, "PBEsol": 3.38}, {"member": "Ti", "r²SCAN+rVV10": 2.73, "RPBE": 2.25, "PBEsol": 2.77}, {"member": "W", "r²SCAN+rVV10": 2.82, "RPBE": 2.38, "PBEsol": 2.96}, {"member": "Zn", "r²SCAN+rVV10": 0.96, "RPBE": 0.31, "PBEsol": 0.89}], "agreement": {"margin": 0.05, "all methods": {"on_each_member's_sign": {"agree": 20, "disagree": 1}, "on_each_pair's_order": {"agree": 173, "disagree": 17, "too_close_to_tell": 20}}, "PBEsol against r²SCAN+rVV10": {"on_each_member's_sign": {"agree": 20, "disagree": 0, "too_close_to_tell": 1}, "on_each_pair's_order": {"agree": 190, "disagree": 5, "too_close_to_tell": 15}, "mean_difference": 0.039, "mean_absolute_difference_as_percent_of_the_mean_size": 8.5, "mean_absolute_difference_in_changes_between_members_as_percent_of_their_mean_size": 14.2}, "RPBE against r²SCAN+rVV10": {"on_each_member's_sign": {"agree": 19, "disagree": 0, "too_close_to_tell": 1}, "on_each_pair's_order": {"agree": 159, "disagree": 12, "too_close_to_tell": 19}, "mean_difference": -0.313, "mean_absolute_difference_as_percent_of_the_mean_size": 22.3, "mean_absolute_difference_in_changes_between_members_as_percent_of_their_mean_size": 17.6}}}, {"quantity": "binding per atom, against lone adatoms, in eV", "methods_and_checks": ["Slab DFT in our DFT code, on the lowest flat and heaped clusters that a search with learned potentials and DFT found. Each semilocal method relaxed those, and any hybrid's or VASP's values are single points. A positive binding is a gain. One that breaks or much stretches a bond of the slab counts as reacted, and is used only where no other was found, or where most clusters react. A cluster is heaped if an atom sits on top of others, or stands over 1.2 Å above one and clearly further from the slab, so an upright one counts. Any other is called flat, and can be tilted, puckered or even three-dimensional. Either may be a saddle. This method missed our own marks against measurements. In r²SCAN+rVV10, dimers' binding on metals had a median error of 47% (0.09 eV; always guessing the measured median gives 34%), too strong in 6 of 14, with the right sign in 10 of 11 changes over 0.1 eV. Lone atoms' binding, nearly all on metals, had a median error of 26% (0.53 eV; always guessing the measured median gives 15%), too strong in 21 of 26, with the right sign in 48 of 62 changes over 0.1 eV. Whether the flat cluster of six is the lower gave the observed wetting in 50 of 59 pairs, and wrongly said 'wets' in 9 and 'does not wet' in 0, while guessing that metals alone are wetted gets 50. No nitride, silica or passivated face was among these. The search can miss a form's lowest cluster, and the slab, its mesh or a sheet's cell can be too small. A search of twice the effort from another seed, on 25 random pairs whose surface mostly stays intact, ended over 0.1 eV lower for 8 of 129 structures and as much higher for 1 (by at most 1.2 eV, or 11% of that one's binding against free atoms). It found 6 forms that the first hadn't, and missed 3. With a denser mesh (and a metal one layer thicker) or a wider sheet, the binding per atom of 12 clusters of four against free atoms moved by at most 0.09 eV (2%). Heaped less flat moved by at most 0.11 eV (10% of its mean size), but for one case whose new search missed the lowest heap, by 2.0 eV."], "members": [{"member": "Ag", "r²SCAN+rVV10": 0.61, "RPBE": 0.37, "PBEsol": 0.6}, {"member": "Al", "r²SCAN+rVV10": 0.32, "RPBE": 0.34, "PBEsol": 0.35}, {"member": "Au", "note": "Its own record lists doubts.", "r²SCAN+rVV10": 0.3, "RPBE": 0.16, "PBEsol": 0.32}, {"member": "Bi", "r²SCAN+rVV10": -0.2, "RPBE": -0.11, "PBEsol": -0.22}, {"member": "Co", "r²SCAN+rVV10": 0.92, "RPBE": 0.83}, {"member": "Cu", "r²SCAN+rVV10": 0.77, "RPBE": 0.62, "PBEsol": 0.72}, {"member": "Fe", "r²SCAN+rVV10": 0.72, "RPBE": 0.78}, {"member": "In", "r²SCAN+rVV10": 0.37, "RPBE": 0.34, "PBEsol": 0.37}, {"member": "Ir", "r²SCAN+rVV10": 0.78, "RPBE": 0.62, "PBEsol": 0.78}, {"member": "Mg", "r²SCAN+rVV10": 0.62, "RPBE": 0.57, "PBEsol": 0.57}, {"member": "Mn", "r²SCAN+rVV10": 0.77, "RPBE": 0.78, "PBEsol": 1.0}, {"member": "Mo", "r²SCAN+rVV10": 1.61, "RPBE": 1.61, "PBEsol": 1.84}, {"member": "Nb", "note": "Its own record lists doubts.", "r²SCAN+rVV10": 1.51, "RPBE": 1.51, "PBEsol": 1.69}, {"member": "Ni", "r²SCAN+rVV10": 0.8, "RPBE": 0.67}, {"member": "Pd", "note": "Its own record lists doubts.", "r²SCAN+rVV10": 0.5, "RPBE": 0.35, "PBEsol": 0.51}, {"member": "Pt", "note": "Its own record lists doubts.", "r²SCAN+rVV10": 0.51, "RPBE": 0.41, "PBEsol": 0.54}, {"member": "Re", "r²SCAN+rVV10": 1.86, "RPBE": 1.8, "PBEsol": 2.03}, {"member": "Rh", "r²SCAN+rVV10": 0.47, "RPBE": 0.33, "PBEsol": 0.46}, {"member": "Ru", "r²SCAN+rVV10": 0.74, "RPBE": 0.6, "PBEsol": 0.8}, {"member": "Sb", "r²SCAN+rVV10": -0.29, "RPBE": -0.15, "PBEsol": -0.31}, {"member": "Sn", "note": "Its own record lists doubts.", "r²SCAN+rVV10": 0.0, "RPBE": 0.04, "PBEsol": 0.07}, {"member": "Ta", "note": "Its own record lists doubts.", "r²SCAN+rVV10": 1.73, "RPBE": 1.71, "PBEsol": 1.88}, {"member": "Ti", "r²SCAN+rVV10": 0.9, "RPBE": 0.92, "PBEsol": 1.03}, {"member": "W", "r²SCAN+rVV10": 2.06, "RPBE": 1.96, "PBEsol": 2.16}, {"member": "Zn", "r²SCAN+rVV10": 0.59, "RPBE": 0.31, "PBEsol": 0.56}], "agreement": {"margin": 0.04, "RPBE against r²SCAN+rVV10": {"on_each_member's_sign": {"agree": 24, "disagree": 0, "too_close_to_tell": 1}, "on_each_pair's_order": {"agree": 261, "disagree": 4, "too_close_to_tell": 35}, "mean_difference": -0.064, "mean_absolute_difference_as_percent_of_the_mean_size": 11.8, "mean_absolute_difference_in_changes_between_members_as_percent_of_their_mean_size": 17.7}, "PBEsol against r²SCAN+rVV10": {"on_each_member's_sign": {"agree": 21, "disagree": 0, "too_close_to_tell": 1}, "on_each_pair's_order": {"agree": 213, "disagree": 0, "too_close_to_tell": 18}, "mean_difference": 0.0555, "mean_absolute_difference_as_percent_of_the_mean_size": 9.1, "mean_absolute_difference_in_changes_between_members_as_percent_of_their_mean_size": 14.0}}}, {"quantity": "energy per atom over the bulk metal, in eV", "methods_and_checks": ["Slab DFT in our DFT code, on the lowest flat and heaped clusters that a search with learned potentials and DFT found. Each semilocal method relaxed those, and any hybrid's or VASP's values are single points. A positive binding is a gain. One that breaks or much stretches a bond of the slab counts as reacted, and is used only where no other was found, or where most clusters react. A cluster is heaped if an atom sits on top of others, or stands over 1.2 Å above one and clearly further from the slab, so an upright one counts. Any other is called flat, and can be tilted, puckered or even three-dimensional. Either may be a saddle. This method missed our own marks against measurements. In r²SCAN+rVV10, dimers' binding on metals had a median error of 47% (0.09 eV; always guessing the measured median gives 34%), too strong in 6 of 14, with the right sign in 10 of 11 changes over 0.1 eV. Lone atoms' binding, nearly all on metals, had a median error of 26% (0.53 eV; always guessing the measured median gives 15%), too strong in 21 of 26, with the right sign in 48 of 62 changes over 0.1 eV. Whether the flat cluster of six is the lower gave the observed wetting in 50 of 59 pairs, and wrongly said 'wets' in 9 and 'does not wet' in 0, while guessing that metals alone are wetted gets 50. No nitride, silica or passivated face was among these. The search can miss a form's lowest cluster, and the slab, its mesh or a sheet's cell can be too small. A search of twice the effort from another seed, on 25 random pairs whose surface mostly stays intact, ended over 0.1 eV lower for 8 of 129 structures and as much higher for 1 (by at most 1.2 eV, or 11% of that one's binding against free atoms). It found 6 forms that the first hadn't, and missed 3. With a denser mesh (and a metal one layer thicker) or a wider sheet, the binding per atom of 12 clusters of four against free atoms moved by at most 0.09 eV (2%). Heaped less flat moved by at most 0.11 eV (10% of its mean size), but for one case whose new search missed the lowest heap, by 2.0 eV."], "members": [{"member": "Ag", "r²SCAN+rVV10": 0.74, "RPBE": 0.48, "PBEsol": 0.67}, {"member": "Al", "r²SCAN+rVV10": 0.07, "RPBE": 0.17, "PBEsol": 0.08}, {"member": "Au", "note": "Its own record lists doubts.", "r²SCAN+rVV10": 0.61, "RPBE": 0.23, "PBEsol": 0.59}, {"member": "Co", "r²SCAN+rVV10": 0.99, "RPBE": 0.86}, {"member": "Cu", "r²SCAN+rVV10": 0.82, "RPBE": 0.66, "PBEsol": 0.74}, {"member": "Fe", "r²SCAN+rVV10": 0.98, "RPBE": 0.88}, {"member": "Ir", "r²SCAN+rVV10": 1.12, "RPBE": 0.92, "PBEsol": 1.13}, {"member": "Mg", "r²SCAN+rVV10": -0.08, "RPBE": 0.1, "PBEsol": -0.07}, {"member": "Mo", "r²SCAN+rVV10": 1.37, "RPBE": 1.24, "PBEsol": 1.3}, {"member": "Nb", "note": "Its own record lists doubts.", "r²SCAN+rVV10": 0.93, "RPBE": 0.91, "PBEsol": 0.93}, {"member": "Ni", "r²SCAN+rVV10": 0.65, "RPBE": 0.47}, {"member": "Pd", "note": "Its own record lists doubts.", "r²SCAN+rVV10": 0.32, "RPBE": 0.11, "PBEsol": 0.22}, {"member": "Pt", "note": "Its own record lists doubts.", "r²SCAN+rVV10": 0.53, "RPBE": 0.26, "PBEsol": 0.48}, {"member": "Re", "r²SCAN+rVV10": 1.78, "RPBE": 1.62, "PBEsol": 1.69}, {"member": "Rh", "r²SCAN+rVV10": 0.59, "RPBE": 0.42, "PBEsol": 0.62}, {"member": "Ru", "r²SCAN+rVV10": 1.32, "RPBE": 1.16, "PBEsol": 1.3}, {"member": "Ta", "note": "Its own record lists doubts.", "r²SCAN+rVV10": 1.34, "RPBE": 1.28, "PBEsol": 1.27}, {"member": "Ti", "r²SCAN+rVV10": 0.41, "RPBE": 0.54, "PBEsol": 0.47}, {"member": "W", "r²SCAN+rVV10": 2.0, "RPBE": 1.82, "PBEsol": 1.85}, {"member": "Zn", "r²SCAN+rVV10": 0.39, "RPBE": 0.34, "PBEsol": 0.37}], "agreement": {"margin": 0.04, "RPBE against r²SCAN+rVV10": {"on_each_member's_sign": {"agree": 19, "disagree": 1}, "on_each_pair's_order": {"agree": 169, "disagree": 9, "too_close_to_tell": 12}, "mean_difference": -0.121, "mean_absolute_difference_as_percent_of_the_mean_size": 19.0, "mean_absolute_difference_in_changes_between_members_as_percent_of_their_mean_size": 24.6}, "PBEsol against r²SCAN+rVV10": {"on_each_member's_sign": {"agree": 17, "disagree": 0}, "on_each_pair's_order": {"agree": 130, "disagree": 0, "too_close_to_tell": 6}, "mean_difference": -0.0365, "mean_absolute_difference_as_percent_of_the_mean_size": 6.0, "mean_absolute_difference_in_changes_between_members_as_percent_of_their_mean_size": 9.4}}}]}